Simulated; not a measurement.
{"material": "R-3m LiRhO₂(10-14) on P-4m2 InGaAs₂(001) [zincblende (100)]", "family": "junctions of semiconductors and insulators", "design": {"substrate": "InGaAs2", "film": "LiRhO2", "fit": 1}, "method": "One abrupt interface between two stoichiometric slabs in vacuum, at 0 K, with the film strained to the substrate. Indices are on the axes of each space group's standard setting. Each crystal was relaxed beforehand in r²SCAN+rVV10 in VASP. The learned potential PET-MAD ranked its faces and endings, and with D3 chose the arrangement, and but for magnetic metals and some other magnets set the film's thinning and inner displacements and each slab's far face, which DFT holds as they are. r²SCAN+rVV10 in our DFT code (PAW, 480 eV, dipole correction) relaxed up to 6 Å on each side of the interface, and the same atoms of each slab alone, for up to three pairs of endings. The values are those of the pair with the highest work of separation less the cost of its two cuts, which is the potential's less what the bare slabs gain in DFT. Band edges are those of the unstrained bulk crystals in HSE06, plus any spin–orbit shift from r²SCAN in VASP, lined up by the atoms' potentials in each slab's middle, and followed to the interface along any field there.", "check_against_measurements": {"summary": "The valence offsets were compared with published measurements on 103 pairs, whatever face was measured, and the conduction offsets on 40, many of them derived from measured gaps. They were 0.91 and 0.93 eV off (root mean square). Half of the valence offsets were within 0.38 eV, but 19 missed by over 1 eV, and the worst by 3.9 eV. Sorted afterwards, those with a face that is said to be made neutral by a partly filled plane, or with a warning of a field, did no better than predicting no change, and those with a gap of over 6 eV were about 1.2 eV off. The work and the dipole are unchecked. About a fifth of the library was added after this comparison: most of its magnets, ordered alloys and semimetals, every crystal of over 24 atoms, and those with Pr, Nd or a noble gas.", "properties": {"valence offset": {"bar": "missed, with a mean error in a change of 0.92 eV, against a bar of 0.35 and 1.76 for predicting no change", "least_change_taken_as_resolved": "0.95 eV"}, "conduction offset": {"bar": "missed, with a mean error in a change of 0.70 eV, against a bar of 0.35 and 1.42 for predicting no change", "least_change_taken_as_resolved": "0.95 eV"}}}, "warnings": ["Under this face, InGaAs₂'s ordered cell has planes with unlike shares of In and Ga, where a random alloy's are alike. So its bare levels and the values belong to this ordering and ending, and needn't be the alloy's.", "InGaAs₂ is a small ordered cell, which stands for a crystal whose mixed atoms are usually disordered. Its gap and band edges may differ from a random one's by a few tenths of an eV.", "Nothing tests how far the two crystals would react in time, or whether this interface could be grown. Other faces, endings or oxygen contents can give very different values."], "caution": "Some of these results are doubtful; see the notes after them.", "substrate": {"formula": "InGaAs2", "space_group": "P-4m2", "lattice_lengths_A": [4.129, 4.129, 5.929], "face": "(001)", "cells_in_the_ending": 2, "outer_planes_before_relaxing": "Ga, As₂ at 1.4 Å, In₂ at 3.0 Å", "on_the_relaxed_bare_face": "each element's outermost atom lies at a depth of 0.0 Å for Ga, 0.0 Å for As and 1.7 Å for In", "hse06_gap_eV": 0.56, "r2scan_rvv10_gap_without_spin_orbit_coupling_eV": 0.33, "spin_orbit_coupling_included": true, "bare_ionisation_energy_eV": 4.89, "bare_electron_affinity_eV": 4.33}, "film": {"formula": "LiRhO2", "space_group": "R-3m", "lattice_lengths_A": [3.034, 3.034, 13.973], "face": "(10-14)", "cells_in_the_ending": 1, "outer_planes_before_relaxing": "LiRhO₂, LiRhO₂ at 2.1 Å", "on_the_relaxed_bare_face": "each element's outermost atom lies at a depth of 0.0 Å for Rh, 0.0 Å for O and 0.0 Å for Li", "note": "The lattice lengths are the unstrained crystal's, and the bare levels the strained film's.", "hse06_gap_eV": 3.38, "r2scan_rvv10_gap_without_spin_orbit_coupling_eV": 1.85, "spin_orbit_coupling_included": true, "bare_ionisation_energy_eV": 5.45, "bare_electron_affinity_eV": 2.07}, "fit": "2 cells of LiRhO₂(10-14) on 2 of InGaAs₂(001), with [1-210] along [110], in 34.1 Å² and 104 atoms; the film is strained by +0.2% and −3.8% in the plane and +2.2% along its normal", "values": {"valence_offset_eV": -1.32, "conduction_offset_eV": 1.5, "work_of_separation_J_per_m2": 1.37, "shortest_distance_across_A": 1.92, "interface_dipole_eV": -0.76, "alignment": "straddling (type I), with the lower conduction edge in InGaAs₂ and the higher valence edge in InGaAs₂"}, "standard_errors": {"work_of_separation_J_per_m2": 0.01, "valence_offset_eV": 0.1, "conduction_offset_eV": 0.1, "interface_dipole_eV": 0.28, "shortest_distance_across_A": 0.15}, "definitions": {"valence_offset_eV": "The film's valence edge less the substrate's.", "conduction_offset_eV": "The film's conduction edge less the substrate's.", "work_of_separation_J_per_m2": "The energy to part the interface into two relaxed slabs, with the film still strained.", "shortest_distance_across_A": "The shortest distance between an atom of the substrate and one of the film.", "interface_dipole_eV": "How far joining raises the film's levels against the substrate's, from where a common vacuum level puts them.", "standard_errors": "Rough allowances for tied endings, a field in a slab, charge in r²SCAN's bands or a semimetal's gap on the k-mesh. They aren't statistical, and leave out the method's own error."}, "search": ["the learned potential PET-MAD, with D3's dispersion, relaxed 32 placings of 2 pairs of endings, and has a work of separation of 1.44 J/m² for this one", "InGaAs₂(001) is made neutral by a partly filled outer plane, and ends, before relaxing and in 2 cells of its face, in Ga, As₂ at 1.4 Å, In₂ at 3.0 Å", "LiRhO₂ ends, before relaxing and in one cell of its face, in LiRhO₂, LiRhO₂ at 2.1 Å", "InGaAs₂'s indices are on its ordered cell's axes, and its (001) is the (100) face of its parent zincblende"], "other_endings": ["in the same DFT with InGaAs₂ ending in In, As₂ at 1.6 Å, Ga₂ at 3.0 Å, which ranks 0.02 J/m² behind: valence offset −1.12 eV, conduction offset +1.70 eV, dipole −0.20 eV and work of separation 1.38 J/m², with a bare ionisation energy of 4.53 eV for InGaAs₂ and O–In nearest across (its joined cell's furthest atom, of In, moved 0.82 Å; less sure, for states deep in a bare slab's gap)", "another pair of endings ties with the first, in this ranking or in the potential's alone, so its values could have come first"], "bonding": "shortest distance across 1.92 Å (O–Ga, the film's atom first); contacts within 1.17 times their covalent radii and 0.7 Å of both atoms' shortest: O–Ga 2.9 per nm² at 1.92 Å, Rh–As 2.9 per nm² at 2.46 Å, Li–As 2.9 per nm² at 2.82 Å", "structure": {"cell_A": [[4.129, 4.129, 0.0], [-4.129, 4.129, 0.0], [0.0, 0.0, 56.0]], "symbols": "Ga As As In In As As Ga Ga As As In In As As Ga Ga As As In In As As Ga Ga As As In In As As Ga O Li Rh O O Li Rh O O Li Rh O O Li Rh O O Li Rh O O Li Rh O O Li Rh O O Li Rh O O Li Rh O O Li Rh O O Li Rh O O Li Rh O O Li Rh O O Li Rh O O Li Rh O O Li Rh O O Li Rh O O Li Rh O", "substrate_atoms": 32, "positions_from_the_learned_potential_A": [[-2.06, 6.19, 7.6], [2.06, 4.36, 7.63], [-2.07, 3.89, 7.63], [-0.0, 8.25, 9.32], [-0.0, 4.12, 9.32], [0.0, 6.19, 10.94], [-0.0, 2.06, 10.94], [2.06, 2.06, 12.29], [-2.06, 2.06, 12.29], [2.06, 4.13, 13.65], [-2.06, 4.13, 13.65], [0.0, 0.0, 15.25], [0.0, 4.13, 15.25], [0.0, 6.19, 16.86], [0.0, 2.06, 16.86], [2.06, 2.06, 18.22], [-2.06, 2.06, 18.22], [2.06, 4.13, 19.58], [-2.06, 4.13, 19.58], [0.0, 0.0, 21.18], [0.0, 4.13, 21.18], [0.0, 6.19, 22.79], [0.0, 2.06, 22.79], [2.06, 2.06, 24.15], [-2.06, 2.06, 24.15], [2.06, 4.14, 25.48], [-2.09, 4.12, 25.52], [-0.06, 0.07, 27.14], [0.0, 4.09, 27.1], [-0.12, 6.19, 28.71], [0.35, 2.08, 28.7], [-1.93, 2.42, 29.29], [3.45, 4.61, 48.38], [1.41, 4.59, 48.39], [-0.73, 6.72, 48.4], [1.34, 6.71, 48.31], [-0.62, 6.62, 46.43], [3.44, 4.62, 46.36], [1.41, 6.65, 46.26], [1.38, 4.61, 46.15], [1.52, 6.54, 44.17], [-0.55, 6.54, 44.04], [1.51, 4.49, 44.11], [3.56, 4.5, 44.03], [1.61, 4.39, 42.06], [1.6, 6.47, 41.98], [3.66, 4.4, 41.97], [-0.49, 6.49, 41.89], [3.76, 4.3, 39.91], [1.68, 4.32, 39.83], [-0.38, 6.38, 39.83], [1.66, 6.4, 39.74], [-0.28, 6.28, 37.77], [3.83, 4.23, 37.68], [1.77, 6.29, 37.68], [1.75, 4.25, 37.59], [1.86, 6.2, 35.64], [-0.2, 6.19, 35.47], [1.84, 4.15, 35.54], [3.89, 4.17, 35.49], [1.93, 4.07, 33.48], [1.91, 6.15, 33.31], [3.99, 4.07, 33.41], [-0.16, 6.16, 33.34], [-0.09, 8.14, 31.38], [-0.05, 2.04, 31.4], [-2.17, 4.02, 31.19], [1.95, 6.06, 31.16], [1.38, 2.55, 48.38], [-0.65, 2.53, 48.39], [-2.8, 4.66, 48.4], [-0.72, 4.65, 48.31], [-2.69, 4.55, 46.43], [1.37, 2.55, 46.36], [-0.66, 4.59, 46.26], [-0.68, 2.55, 46.15], [-0.54, 4.48, 44.17], [-2.61, 4.47, 44.04], [-0.56, 2.43, 44.11], [1.49, 2.44, 44.03], [-0.45, 2.32, 42.06], [-0.47, 4.4, 41.98], [1.6, 2.34, 41.97], [-2.55, 4.42, 41.89], [1.7, 2.23, 39.91], [-0.38, 2.25, 39.83], [-2.45, 4.32, 39.83], [-0.4, 4.34, 39.74], [-2.34, 4.21, 37.77], [1.77, 2.17, 37.68], [-0.3, 4.23, 37.68], [-0.32, 2.19, 37.59], [-0.2, 4.13, 35.64], [-2.29, 4.14, 35.5], [-0.22, 2.09, 35.54], [1.82, 2.11, 35.5], [-0.12, 1.99, 33.5], [-0.17, 4.08, 33.3], [1.93, 2.0, 33.43], [-2.25, 4.11, 33.48], [-2.14, 6.06, 31.42], [1.88, 4.02, 31.32], [-0.13, 6.09, 31.17], [-0.16, 4.08, 31.29]], "relaxed_positions_A": [[-2.06, 6.19, 7.6], [2.06, 4.36, 7.63], [-2.07, 3.89, 7.63], [-0.0, 8.25, 9.32], [-0.0, 4.12, 9.32], [0.0, 6.19, 10.94], [-0.0, 2.06, 10.94], [2.06, 2.06, 12.29], [-2.06, 2.06, 12.29], [2.06, 4.13, 13.65], [-2.06, 4.13, 13.65], [0.0, 0.0, 15.25], [0.0, 4.13, 15.25], [0.0, 6.19, 16.86], [0.0, 2.06, 16.86], [2.06, 2.06, 18.22], [-2.06, 2.06, 18.22], [2.06, 4.13, 19.58], [-2.06, 4.13, 19.58], [0.0, 0.0, 21.18], [0.0, 4.13, 21.18], [0.0, 6.19, 22.79], [0.0, 2.06, 22.79], [2.06, 2.06, 24.15], [-2.06, 2.06, 24.15], [2.03, 4.14, 25.49], [-2.06, 4.11, 25.52], [-0.04, 0.04, 27.07], [0.01, 4.05, 27.15], [-0.04, 6.2, 28.73], [0.44, 1.99, 28.72], [-1.85, 2.14, 29.3], [3.38, 4.69, 48.44], [1.35, 4.67, 48.45], [-0.8, 6.8, 48.47], [1.28, 6.79, 48.37], [-0.69, 6.7, 46.49], [3.37, 4.7, 46.43], [1.34, 6.73, 46.32], [1.32, 4.69, 46.22], [1.46, 6.62, 44.23], [-0.61, 6.62, 44.1], [1.44, 4.57, 44.17], [3.49, 4.58, 44.1], [1.55, 4.46, 42.12], [1.53, 6.55, 42.04], [3.6, 4.48, 42.04], [-0.55, 6.57, 41.95], [3.7, 4.38, 39.98], [1.62, 4.4, 39.89], [-0.45, 6.46, 39.89], [1.6, 6.48, 39.8], [-0.34, 6.36, 37.83], [3.77, 4.31, 37.75], [1.71, 6.37, 37.74], [1.69, 4.33, 37.66], [1.81, 6.28, 35.68], [-0.27, 6.29, 35.57], [1.79, 4.22, 35.61], [3.84, 4.24, 35.52], [1.91, 4.11, 33.56], [1.85, 6.22, 33.44], [3.94, 4.15, 33.42], [-0.2, 6.24, 33.34], [-0.18, 8.27, 31.39], [-0.14, 2.18, 31.48], [-2.24, 4.2, 31.21], [1.9, 6.21, 31.18], [1.32, 2.62, 48.44], [-0.72, 2.61, 48.45], [-2.86, 4.74, 48.47], [-0.78, 4.72, 48.37], [-2.75, 4.63, 46.49], [1.31, 2.63, 46.43], [-0.72, 4.66, 46.32], [-0.75, 2.63, 46.22], [-0.61, 4.55, 44.23], [-2.67, 4.55, 44.1], [-0.62, 2.5, 44.17], [1.43, 2.52, 44.1], [-0.51, 2.4, 42.12], [-0.53, 4.48, 42.04], [1.53, 2.42, 42.04], [-2.62, 4.5, 41.95], [1.64, 2.31, 39.98], [-0.44, 2.33, 39.89], [-2.51, 4.39, 39.89], [-0.47, 4.42, 39.8], [-2.41, 4.29, 37.83], [1.71, 2.24, 37.75], [-0.36, 4.31, 37.74], [-0.38, 2.26, 37.66], [-0.26, 4.21, 35.69], [-2.37, 4.26, 35.72], [-0.28, 2.16, 35.6], [1.77, 2.18, 35.54], [-0.17, 2.07, 33.55], [-0.19, 4.19, 33.37], [1.89, 2.07, 33.46], [-2.3, 4.15, 33.24], [-2.19, 6.2, 31.45], [1.8, 4.13, 31.42], [-0.18, 6.21, 31.18], [-0.22, 4.19, 31.34]], "largest_force_eV_per_A": 0.057}, "notes_on_the_results": {"known_limit": "Our DFT code often warns that a k-mesh, which is shifted off Γ, lacks the crystal's symmetry. For 107 bulk crystals with that warning, the HSE06 gaps were within 0.1 eV of VASP's. Its effect on the slabs is untested. ", "warnings": ["InGaAs₂'s bare levels, and so the dipole, are those of its partly filled plane, and may be far from a real surface's. So may the line-up, where the crystals hardly bond.", "Alone, the slab of LiRhO₂ has states deep in its gap, as a face that isn't fully reconstructed does. Its bare levels, the dipole and the work may therefore be far from a real surface's, and so may the line-up where the crystals hardly bond.", "Alone, the slab of InGaAs₂ has rearranged, moving an atom of Ga by 1.2 Å, much as in the joined cell. Its bare levels are that slab's, and the work is measured against it."]}, "run_times": ["structure search with the learned potential PET-MAD and D3 (104 atoms): 269 s on 16 vCPUs (AMD EPYC).", "r²SCAN+rVV10 potentials and edges of a bulk crystal in our DFT code, 2 runs (4 atoms): 6 to 7 s each on 16 vCPUs (AMD EPYC).", "HSE06 band edges of a bulk crystal in our DFT code, 2 runs (4 atoms): 5 to 7 s each on 16 vCPUs (AMD EPYC).", "r²SCAN+rVV10 relaxation of a slab in our DFT code, 6 runs (32 to 104 atoms): 35 to 1,876 s each on 16 vCPUs (AMD EPYC, Intel Xeon).", "r²SCAN+rVV10 single point of a slab in our DFT code, 5 runs (32 to 104 atoms): 17 to 378 s each on 16 vCPUs (AMD EPYC, Intel Xeon)."]}